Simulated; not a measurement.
{"material": "amorphous Y₄₃Si₃₇Mg₂₀ oxide", "family": "silicate, aluminate and oxynitride glasses", "design": {"Al": 0, "Mg": 20, "Sr": 0, "La": 0, "Y": 43, "Sc": 0, "Ta": 0, "Ti": 0, "nitrogen": 0}, "nominal_atomic_percent": {"Y": 16.63, "Si": 14.31, "Mg": 7.74, "O": 61.31}, "method": "One small cell of this glass, which a learned potential quenched from the melt. r²SCAN in the DFT code relaxed the atoms without spin, in a cell whose volume the potential had set, and HSE06 was run on the result. A gap lies between a cell's highest filled and lowest empty levels at Γ, so tail and defect states count. The formation energy is from the elements' crystals and O₂ and N₂ molecules, with no correction. The quench is many orders of magnitude faster than any real melt's, and the glass has no hydrogen or pores, so a deposited film may be denser or lighter. This composition may crystallise or unmix when it is really melted.", "check_against_measurements": "None of these values has been checked against measurements.", "atoms_in_the_cell": {"Mg": 6, "O": 51, "Si": 12, "Y": 14}, "shows_crystalline_order": false, "formation_energy_ev_per_atom": -3.341, "r2scan_gap_ev": 4.478, "hse06_gap_ev": 5.495, "relaxation": {"converged": true, "steps": 5, "energy_change_ev": -0.096, "largest_force_left_ev_per_angstrom": 0.054}, "structure_from_the_learned_potential": {"cubic_cell_side_angstrom": 10.27, "positions_angstrom": {"Mg": [[4.263, 6.103, 6.48], [1.389, 0.767, 8.253], [1.911, 5.931, 4.888], [2.141, 3.777, 9.713], [6.316, 10.218, 0.291], [1.707, 8.84, 2.959]], "O": [[1.622, 3.799, 5.609], [2.721, 2.095, 1.986], [5.191, 6.829, 2.045], [8.301, 6.457, 4.301], [3.835, 6.215, 4.412], [3.677, 2.651, 4.623], [2.529, 1.638, 6.873], [1.479, 7.897, 4.7], [8.677, 4.02, 8.892], [9.815, 1.707, 7.65], [0.426, 6.833, 8.855], [0.177, 1.52, 1.925], [0.171, 9.708, 9.407], [3.895, 7.556, 9.571], [8.303, 9.852, 7.95], [4.563, 8.088, 6.961], [2.6, 5.255, 0.764], [9.509, 2.935, 4.385], [8.226, 0.6, 0.064], [5.557, 3.694, 1.312], [7.619, 7.878, 6.292], [8.055, 6.002, 1.519], [8.184, 0.54, 5.625], [2.016, 9.891, 1.202], [6.633, 9.883, 2.24], [4.034, 3.577, 9.607], [6.509, 5.319, 9.033], [2.785, 9.499, 8.289], [6.455, 2.647, 9.31], [1.036, 4.358, 8.214], [0.302, 9.801, 6.488], [1.115, 7.227, 1.625], [6.027, 7.704, 4.264], [8.057, 2.896, 1.824], [4.098, 4.011, 6.725], [5.527, 9.606, 8.783], [3.743, 8.68, 3.303], [1.139, 5.036, 3.176], [8.203, 8.273, 10.171], [6.797, 4.422, 3.546], [4.934, 1.24, 0.697], [2.376, 6.378, 6.966], [1.386, 1.911, 9.965], [9.145, 9.057, 3.402], [2.05, 0.386, 4.012], [6.13, 5.658, 5.929], [7.279, 3.439, 6.907], [10.155, 5.903, 6.407], [0.055, 4.72, 0.894], [6.211, 2.005, 3.451], [4.794, 0.16, 5.318]], "Si": [[5.126, 2.667, 0.036], [9.248, 0.403, 6.851], [1.011, 5.888, 7.64], [2.986, 2.996, 6.11], [6.606, 3.25, 2.475], [1.277, 5.595, 1.626], [4.578, 7.306, 3.474], [4.223, 8.693, 8.451], [7.008, 6.794, 5.264], [7.084, 3.903, 8.453], [8.844, 9.61, 9.507], [1.639, 1.193, 1.184]], "Y": [[9.721, 8.032, 5.283], [6.309, 9.633, 6.595], [9.712, 3.634, 6.559], [4.359, 0.667, 3.139], [8.353, 0.826, 3.274], [5.765, 3.524, 5.309], [1.426, 2.492, 3.75], [9.019, 4.736, 3.025], [8.763, 6.085, 9.842], [9.382, 2.459, 0.063], [4.748, 5.705, 0.242], [7.512, 7.905, 2.369], [1.725, 8.243, 9.984], [2.733, 9.589, 5.761]]}}, "structure_relaxed_by_dft": {"cubic_cell_side_angstrom": 10.27, "positions_angstrom": {"Mg": [[4.269, 6.103, 6.481], [1.413, 0.773, 8.255], [1.915, 5.921, 4.891], [2.124, 3.779, 9.745], [6.308, 10.252, 0.291], [1.7, 8.851, 2.966]], "O": [[1.63, 3.804, 5.617], [2.697, 2.107, 1.988], [5.196, 6.837, 2.044], [8.316, 6.469, 4.28], [3.844, 6.225, 4.417], [3.673, 2.631, 4.641], [2.533, 1.646, 6.879], [1.463, 7.876, 4.687], [8.65, 4.017, 8.901], [9.823, 1.703, 7.659], [0.465, 6.831, 8.859], [0.161, 1.511, 1.946], [0.186, 9.725, 9.424], [3.907, 7.537, 9.563], [8.324, 9.826, 7.958], [4.564, 8.096, 6.956], [2.596, 5.286, 0.771], [9.51, 2.955, 4.403], [8.224, 0.61, 0.043], [5.556, 3.69, 1.289], [7.618, 7.843, 6.296], [8.052, 6.002, 1.477], [8.224, 0.502, 5.626], [2.019, 9.902, 1.224], [6.659, 9.902, 2.224], [4.012, 3.581, 9.609], [6.473, 5.303, 9.009], [2.796, 9.487, 8.3], [6.42, 2.628, 9.288], [1.038, 4.357, 8.224], [0.325, 9.799, 6.514], [1.045, 7.22, 1.616], [6.043, 7.72, 4.259], [8.053, 2.898, 1.825], [4.106, 4.019, 6.72], [5.532, 9.591, 8.793], [3.745, 8.681, 3.298], [1.114, 5.05, 3.172], [8.222, 8.288, 10.199], [6.783, 4.453, 3.508], [4.907, 1.233, 0.685], [2.388, 6.36, 6.958], [1.366, 1.905, 9.979], [9.148, 9.078, 3.397], [2.053, 0.375, 4.024], [6.136, 5.65, 5.903], [7.263, 3.424, 6.899], [10.159, 5.895, 6.426], [0.064, 4.698, 0.878], [6.194, 2.031, 3.442], [4.807, 0.143, 5.322]], "Si": [[5.104, 2.658, 0.023], [9.267, 0.39, 6.871], [1.025, 5.881, 7.641], [2.989, 3.002, 6.122], [6.596, 3.262, 2.458], [1.26, 5.599, 1.625], [4.59, 7.312, 3.479], [4.23, 8.682, 8.451], [7.015, 6.785, 5.241], [7.065, 3.888, 8.445], [8.859, 9.612, 9.52], [1.621, 1.197, 1.199]], "Y": [[9.726, 8.058, 5.292], [6.316, 9.603, 6.595], [9.716, 3.643, 6.561], [4.344, 0.67, 3.17], [8.37, 0.833, 3.268], [5.752, 3.533, 5.282], [1.436, 2.501, 3.765], [9.011, 4.733, 2.999], [8.762, 6.096, 9.818], [9.386, 2.46, 0.04], [4.746, 5.691, 0.265], [7.536, 7.919, 2.363], [1.732, 8.249, 10.002], [2.746, 9.587, 5.773]]}}, "run_times": ["a learned potential's quench at 7 K/ps in LAMMPS, 4 melts to a run, 4 runs (398 atoms): 2,809 to 4,718 s each on 4 vCPUs (AMD EPYC, Intel Xeon).", "a learned potential's quench of 6 small cells in LAMMPS (83 atoms): 257 s on 4 vCPUs (AMD EPYC).", "r²SCAN relaxation, 6 runs (78 to 83 atoms): 19 to 71 s each on 16 vCPUs (AMD EPYC).", "r²SCAN single point, 6 runs (78 to 83 atoms): 5 to 14 s each on 16 vCPUs (AMD EPYC, Intel Xeon).", "HSE06 single point, 6 runs (78 to 83 atoms): 12 to 22 s each on 16 vCPUs (AMD EPYC, Intel Xeon)."]}